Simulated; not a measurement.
{"series": "Local modes of S_C–H_i in diamond, by charge", "what_changes": "the charge", "about": "These values are gathered from the members' own records, and the series may have further members that aren't given here. A pair of members is compared in the methods that have both. The methods disagree on it if two put it in opposite orders, each by more than any stated margin, and it's otherwise too close to tell if one is within that margin. Signs are counted likewise. A percentage is null where the mean size is within the margin. Agreement between methods doesn't show that they're right.", "quantities": [{"quantity": "the harmonic wavenumber of the highest local vibrational mode of the defect's light atoms and their neighbours, in cm⁻¹", "methods_and_checks": ["Plane-wave PAW DFT in VASP, by finite displacements, in cells of 64 to 224 sites. Each method relaxes the defect itself, on one fixed lattice. A mode counts as local only outside the host's phonon bands, so a defect with none may still vibrate faster than one whose mode lies in a gap between them. Another method's value is for the mode that is highest in r²SCAN, though it may not be that method's own highest. It's r²SCAN's value times their ratio, which may be from a smaller cell or fewer k-points. A small v is a vacancy. For modes of H, r²SCAN passed a check against 43 measured lines, mostly stretches, in Si, Ge, III–V and II–VI compounds and oxides. Taking the anharmonic fundamental where one is given, it was 3.3% off on average and 12% at worst, and its changes between defects in one host were 15% off, with the right sign in all 61 that were over 3%. Ten of those stretches have only a harmonic value, which was 5% too high on average. With the same anharmonic shifts, HSE06 was about 4% off (mostly too high), PBEsol 6% (mostly too low) and RPBE 3%."], "members": [{"member": "-1", "note": "In r²SCAN it lies 131% above the host's phonon bands. The light atom with the largest share is H (98%), which is nearest to S at 1.28 Å.", "r²SCAN": 3116.0, "HSE06": 3128.0, "PBEsol": 2973.0, "RPBE": 3014.0}, {"member": "0", "note": "In r²SCAN it lies 133% above the host's phonon bands. The light atom with the largest share is H (98%), which is nearest to S at 1.28 Å.", "r²SCAN": 3140.0, "HSE06": 3160.0, "PBEsol": 3003.0, "RPBE": 3045.0}, {"member": "+1", "note": "In r²SCAN it lies 135% above the host's phonon bands. The light atom with the largest share is H (98%), which is nearest to S at 1.28 Å.", "r²SCAN": 3166.0, "HSE06": 3184.0, "PBEsol": 3029.0, "RPBE": 3075.0}], "agreement": {"margin": 10.0, "all methods": {"on_each_member's_sign": {"agree": 3, "disagree": 0}, "on_each_pair's_order": {"agree": 3, "disagree": 0}}, "HSE06 against r²SCAN": {"on_each_member's_sign": {"agree": 3, "disagree": 0}, "on_each_pair's_order": {"agree": 3, "disagree": 0}, "mean_difference": 16.7, "mean_absolute_difference_as_percent_of_the_mean_size": 0.5, "mean_absolute_difference_in_changes_between_members_as_percent_of_their_mean_size": 16.0}, "PBEsol against r²SCAN": {"on_each_member's_sign": {"agree": 3, "disagree": 0}, "on_each_pair's_order": {"agree": 3, "disagree": 0}, "mean_difference": -139.0, "mean_absolute_difference_as_percent_of_the_mean_size": 4.4, "mean_absolute_difference_in_changes_between_members_as_percent_of_their_mean_size": 12.0}, "RPBE against r²SCAN": {"on_each_member's_sign": {"agree": 3, "disagree": 0}, "on_each_pair's_order": {"agree": 3, "disagree": 0}, "mean_difference": -96.0, "mean_absolute_difference_as_percent_of_the_mean_size": 3.1, "mean_absolute_difference_in_changes_between_members_as_percent_of_their_mean_size": 22.0}}}]}